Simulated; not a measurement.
{"series": "Adsorption of ethyl compounds, EtX, on Mo(110), with half a layer of O in threefold hollows (2×1)", "what_changes": "the head group X", "about": "These values are gathered from the members' own records, and the series may have further members that aren't given here. A pair of members is compared in the methods that have both. The methods disagree on it if two put it in opposite orders, each by more than any stated margin, and it's otherwise too close to tell if one is within that margin. Signs are counted likewise. A percentage is null where the mean size is within the margin. Agreement between methods doesn't show that they're right.", "quantities": [{"quantity": "adsorption energy, in eV", "methods_and_checks": ["Plane-wave PAW DFT, with one adsorbate in a periodic slab's cell. A learned potential proposed the poses, r²SCAN+rVV10 relaxed the best, and the other functionals took its lowest structure, which they relaxed again on metals and left as it was elsewhere, so another form may be lower in them. Each value is for the lowest structure found in which the adsorbate stays whole, counted from the clean slab and the free adsorbate, and is negative for binding. A member that reacted in every start, or in effect in its lowest structure, is missing. Reactions weren't searched for and no barrier was calculated, so a member with no remark on a lower product may be only metastable too. Members can also differ in their cell, as each one's coverage shows, and unlike surfaces in their slab's thickness and in how fully they're ended."], "members": [{"member": "C2H6", "note": "0.9 per nm²; no bond to the surface; its class is unchecked against measurements", "r²SCAN+rVV10": -0.34, "rev-vdW-DF2": -0.27, "vdW-DF2": -0.25}, {"member": "EtOH", "note": "0.9 per nm²; O bonded to the surface's Mo at 2.37 Å; its class is unchecked against measurements", "r²SCAN+rVV10": -1.12, "rev-vdW-DF2": -0.96, "vdW-DF2": -0.77}, {"member": "EtSH", "note": "0.9 per nm²; S bonded to the surface's Mo at 2.45 Å; the search also met a lower product of a reaction, at -2.38 eV in r²SCAN+rVV10; its class is unchecked against measurements", "r²SCAN+rVV10": -1.23, "rev-vdW-DF2": -1.11, "vdW-DF2": -0.79}, {"member": "EtCOOH", "note": "0.9 per nm²; O bonded to the surface's Mo at 2.18 Å, hydrogen-bonded; its class is unchecked against measurements", "r²SCAN+rVV10": -1.54, "rev-vdW-DF2": -1.35, "vdW-DF2": -1.06}, {"member": "EtI", "note": "0.9 per nm²; I bonded to the surface's Mo at 2.95 Å; its class is unchecked against measurements", "r²SCAN+rVV10": -0.99, "rev-vdW-DF2": -0.88, "vdW-DF2": -0.64}], "agreement": {"margin": 0.05, "all methods": {"on_each_member's_sign": {"agree": 5, "disagree": 0}, "on_each_pair's_order": {"agree": 9, "disagree": 0, "too_close_to_tell": 1}}, "rev-vdW-DF2 against r²SCAN+rVV10": {"on_each_member's_sign": {"agree": 5, "disagree": 0}, "on_each_pair's_order": {"agree": 10, "disagree": 0}, "mean_difference": 0.13, "mean_absolute_difference_as_percent_of_the_mean_size": 12.5, "mean_absolute_difference_in_changes_between_members_as_percent_of_their_mean_size": 11.0}, "vdW-DF2 against r²SCAN+rVV10": {"on_each_member's_sign": {"agree": 5, "disagree": 0}, "on_each_pair's_order": {"agree": 9, "disagree": 0, "too_close_to_tell": 1}, "mean_difference": 0.342, "mean_absolute_difference_as_percent_of_the_mean_size": 32.8, "mean_absolute_difference_in_changes_between_members_as_percent_of_their_mean_size": 33.0}}}]}